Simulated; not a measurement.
{"material": "P6₃/mmc V₂AlC(0001) on P4₂/mnm SnO₂(101)", "family": "metals on semiconductors and insulators", "design": {"substrate": "SnO2", "film": "V2AlC", "fit": 1}, "method": "One abrupt interface between two stoichiometric slabs in vacuum, at 0 K, with the film strained to the substrate. Indices are on the axes of each space group's standard setting. Each crystal was relaxed beforehand in r²SCAN+rVV10 in VASP. The learned potential PET-MAD ranked its faces and endings, and with D3 chose the arrangement, and but for magnetic metals and some other magnets set the film's thinning and inner displacements and each slab's far face, which DFT holds as they are. r²SCAN+rVV10 in our DFT code (PAW, 480 eV, dipole correction) relaxed up to 6 Å on each side of the interface, and the same atoms of each slab alone, for up to three pairs of endings. The values are those of the pair with the highest work of separation less the cost of its two cuts, which is the potential's less what the bare slabs gain in DFT. Band edges are those of the unstrained bulk crystals in HSE06, plus any spin–orbit shift from r²SCAN in VASP, lined up by the atoms' potentials in each slab's middle, and followed to the interface along any field there.", "check_against_measurements": {"summary": "The barriers were compared with published measurements on 249 pairs, whatever face was measured and with a pair's two barriers related by its measured gap, and were 0.45 eV off for electrons and 0.53 for holes (root mean square), with the largest misses on wide gaps. Their differences between two substrates under one metal beat predicting none, though for electrons only narrowly without the gaps of over 5 eV, but those between two metals on one substrate didn't: they were 0.44 eV off against 0.38, though 70% of those measured at 0.2 eV or more had the right sign. The works were compared with those of 62 pairs, mostly from liquid drops on ceramics or glass and then raised by 28% (the median by which the solid metals' calculated surface energies exceed their liquids' measured surface tensions), and were 0.76 J/m² too high on average, most of all on nitrides, SiC and diamond, and their differences were worse than predicting none (1.04 against 0.54 J/m²). The dipole is unchecked. Where two metals' barriers were calculated to differ by 0.65 eV or more, the measured difference was typically a third of that, so a ranking of metals is the calculation's, and may not hold in real contacts. The 25 electron barriers that were calculated at 0.6 eV or less, with 1.5 eV or more for holes, were 0.5 eV too low on average. About a fifth of the library was added after this comparison: most of its magnets, ordered alloys and semimetals, every crystal of over 24 atoms, and those with Pr, Nd or a noble gas. Eleven electron barriers with those metals, seven of them Cr's, were then 0.77 eV off, or 0.43 without Cr on BN, which was 2.2 eV too low. Three more were stopped unfinished.", "properties": {"electron barrier": {"bar": "missed, with an error in a change of substrate of 0.63 eV, against a bar of 0.40 and 1.31 for predicting no change", "least_change_taken_as_resolved": "0.65 eV"}, "hole barrier": {"bar": "missed, with an error in a change of substrate of 0.80 eV, against a bar of 0.40 and 1.71 for predicting no change", "least_change_taken_as_resolved": "0.8 eV"}}, "failed": {"a barrier's change between two metals on one substrate": "an error of 0.44 eV, against a bar of 0.40 and 0.38 for predicting no change", "work of separation": "an error in a change of 1.04 J/m², against a bar of 0.45 and 0.54 for predicting no change"}}, "known_limit": "Against measurements of liquid metals on crystals with a gap, this method's works of separation did worse than predicting no change. They are those of ideal, clean faces, and can be many times the measured ones, above all on diamond, SiC and nitrides.", "warnings": ["Nothing tests how far the two crystals would react in time, or whether this interface could be grown. Other faces, endings or oxygen contents can give very different values."], "caution": "Some of these results are doubtful; see the notes after them.", "substrate": {"formula": "SnO2", "space_group": "P4_2/mnm", "lattice_lengths_A": [4.752, 4.752, 3.205], "face": "(101)", "cells_in_the_ending": 1, "outer_planes_before_relaxing": "O₂, Sn₂ at 0.8 Å, O₂ at 1.6 Å, O₂ at 2.7 Å", "on_the_relaxed_bare_face": "each element's outermost atom lies at a depth of 0.0 Å for O and 0.9 Å for Sn", "hse06_gap_eV": 2.85, "r2scan_rvv10_gap_without_spin_orbit_coupling_eV": 1.75, "spin_orbit_coupling_included": true, "bare_ionisation_energy_eV": 8.7, "bare_electron_affinity_eV": 5.85}, "film": {"formula": "V2AlC", "space_group": "P6_3/mmc", "lattice_lengths_A": [2.88, 2.88, 13.097], "face": "(0001)", "cells_in_the_ending": 1, "outer_planes_before_relaxing": "V, C at 1.1 Å, V at 2.3 Å", "on_the_relaxed_bare_face": "each element's outermost atom lies at a depth of 0.0 Å for V, 1.1 Å for C and 4.5 Å for Al", "note": "The lattice lengths are the unstrained crystal's, and the bare levels the strained film's.", "bare_work_function_eV": 5.02}, "fit": "4 cells of V₂AlC(0001) on 1 of SnO₂(101), with [1-100] along [010], in 27.2 Å² and 74 atoms; the film is strained by −0.5% and −4.7% in the plane and +1.5% along its normal", "values": {"electron_barrier_eV": -0.19, "hole_barrier_eV": 3.04, "work_of_separation_J_per_m2": 4.66, "shortest_distance_across_A": 1.92, "interface_dipole_eV": -0.64}, "standard_errors": {"electron_barrier_eV": 0.2, "hole_barrier_eV": 0.2, "interface_dipole_eV": 0.2}, "definitions": {"electron_barrier_eV": "The substrate's conduction edge less the Fermi level.", "hole_barrier_eV": "The Fermi level less the substrate's valence edge.", "work_of_separation_J_per_m2": "The energy to part the interface into two relaxed slabs, with the film still strained.", "shortest_distance_across_A": "The shortest distance between an atom of the substrate and one of the film.", "interface_dipole_eV": "How far joining raises the film's levels against the substrate's, from where a common vacuum level puts them.", "standard_errors": "Rough allowances for tied endings, a field in a slab, charge in r²SCAN's bands or a semimetal's gap on the k-mesh. They aren't statistical, and leave out the method's own error."}, "search": ["the learned potential PET-MAD, with D3's dispersion, relaxed 32 placings of 2 pairs of endings, and has a work of separation of 5.10 J/m² for this one", "SnO₂ ends, before relaxing and in one cell of its face, in O₂, Sn₂ at 0.8 Å, O₂ at 1.6 Å, O₂ at 2.7 Å", "V₂AlC ends, before relaxing and in one cell of its face, in V, C at 1.1 Å, V at 2.3 Å"], "other_endings": ["in the same DFT with V₂AlC ending in Al, V at 2.1 Å, which ranks 0.64 J/m² behind: electron barrier −0.16 eV, hole barrier 3.01 eV, dipole −1.41 eV and work of separation 3.96 J/m², with a bare work function of 4.28 eV for V₂AlC and Al–O nearest across (its joined cell's furthest atom, of O, moved 2.08 Å; less sure, for charge in r²SCAN's own bands, a negative barrier, a rearranged joined cell and the start of a reaction or of mixing)"], "bonding": "shortest distance across 1.92 Å (V–O, the film's atom first); contacts within 1.17 times their covalent radii and 0.7 Å of both atoms' shortest: V–O 22.0 per nm² at 1.92–2.04 Å", "structure": {"cell_A": [[4.752, 0.0, 0.0], [0.0, 5.732, 0.0], [0.0, 0.0, 44.8]], "symbols": "O O Sn Sn O O O O Sn Sn O O O O Sn Sn O O O O Sn Sn O O O O Sn Sn O O O O Sn Sn O O O O Sn Sn O O Al V C V Al V C V Al V C V Al V C V Al V C V Al V C V Al V C V Al V C V", "substrate_atoms": 42, "positions_from_the_learned_potential_A": [[1.49, 3.85, 7.17], [0.88, 0.99, 7.17], [0.18, 5.09, 8.04], [2.19, 2.23, 8.04], [3.29, 0.51, 8.74], [3.84, 3.38, 8.74], [1.46, 2.03, 9.92], [0.92, 4.89, 9.92], [4.72, 3.22, 10.65], [2.41, 0.36, 10.65], [3.3, 4.43, 11.47], [3.82, 1.57, 11.47], [1.45, 0.23, 12.5], [0.92, 3.1, 12.5], [0.0, 1.44, 13.31], [2.38, 4.3, 13.31], [3.3, 2.64, 14.12], [3.83, 5.51, 14.12], [1.45, 4.17, 15.15], [0.92, 1.31, 15.15], [0.0, 5.38, 15.97], [2.38, 2.51, 15.97], [3.3, 0.85, 16.78], [3.83, 3.71, 16.78], [1.45, 2.38, 17.81], [0.92, 5.25, 17.81], [0.0, 3.58, 18.62], [2.38, 0.72, 18.62], [3.3, 4.79, 19.43], [3.83, 1.92, 19.43], [1.44, 0.56, 20.47], [0.94, 3.43, 20.46], [4.73, 1.78, 21.26], [2.4, 4.65, 21.25], [3.37, 3.05, 22.21], [3.77, 0.19, 22.22], [1.38, 4.47, 23.01], [0.99, 1.61, 23.01], [0.14, 0.02, 23.95], [2.23, 2.89, 23.94], [2.78, 0.14, 25.21], [4.41, 2.99, 25.31], [4.39, 3.0, 37.63], [3.61, 4.43, 35.42], [2.83, 3.0, 34.28], [4.42, 3.0, 33.12], [3.65, 4.43, 30.95], [4.41, 3.0, 28.81], [2.84, 3.0, 27.6], [3.61, 4.47, 26.44], [4.39, 0.13, 37.63], [3.61, 1.56, 35.42], [2.83, 0.13, 34.28], [4.42, 0.13, 33.12], [3.65, 1.56, 30.95], [4.43, 0.13, 28.8], [2.83, 0.13, 27.74], [3.59, 1.54, 26.45], [2.01, 4.43, 37.63], [1.24, 0.13, 35.42], [0.45, 4.43, 34.28], [2.04, 4.43, 33.12], [1.27, 0.13, 30.95], [2.04, 4.4, 28.78], [0.44, 4.44, 27.62], [1.34, 0.12, 26.5], [2.01, 1.56, 37.63], [1.24, 2.99, 35.42], [0.45, 1.56, 34.28], [2.04, 1.56, 33.12], [1.27, 2.99, 30.95], [2.04, 1.59, 28.79], [0.44, 1.55, 27.62], [1.15, 2.98, 26.51]], "relaxed_positions_A": [[1.49, 3.85, 7.17], [0.88, 0.99, 7.17], [0.18, 5.09, 8.04], [2.19, 2.23, 8.04], [3.29, 0.51, 8.74], [3.84, 3.38, 8.74], [1.46, 2.03, 9.92], [0.92, 4.89, 9.92], [4.72, 3.22, 10.65], [2.41, 0.36, 10.65], [3.3, 4.43, 11.47], [3.82, 1.57, 11.47], [1.45, 0.23, 12.5], [0.92, 3.1, 12.5], [0.0, 1.44, 13.31], [2.38, 4.3, 13.31], [3.3, 2.64, 14.12], [3.83, 5.51, 14.12], [1.45, 4.17, 15.15], [0.92, 1.31, 15.15], [0.0, 5.38, 15.97], [2.38, 2.51, 15.97], [3.3, 0.85, 16.78], [3.83, 3.71, 16.78], [1.45, 2.38, 17.81], [0.92, 5.25, 17.81], [0.0, 3.58, 18.62], [2.38, 0.72, 18.62], [3.3, 4.79, 19.43], [3.83, 1.92, 19.43], [1.43, 0.57, 20.45], [0.94, 3.43, 20.45], [4.72, 1.8, 21.27], [2.4, 4.67, 21.27], [3.36, 3.07, 22.21], [3.76, 0.2, 22.21], [1.34, 4.47, 22.98], [1.01, 1.62, 22.99], [0.16, 0.04, 23.98], [2.21, 2.91, 23.96], [2.84, 0.13, 25.21], [4.39, 2.97, 25.33], [4.41, 2.98, 37.67], [3.63, 4.41, 35.46], [2.85, 2.98, 34.32], [4.44, 2.98, 33.16], [3.67, 4.41, 30.99], [4.42, 2.98, 28.81], [2.84, 2.98, 27.63], [3.6, 4.45, 26.48], [4.41, 0.11, 37.67], [3.63, 1.54, 35.46], [2.85, 0.11, 34.32], [4.44, 0.11, 33.16], [3.67, 1.54, 30.99], [4.44, 0.11, 28.82], [2.83, 0.11, 27.77], [3.6, 1.5, 26.5], [2.03, 4.41, 37.67], [1.26, 0.11, 35.46], [0.47, 4.41, 34.32], [2.06, 4.41, 33.16], [1.29, 0.11, 30.99], [2.04, 4.39, 28.8], [0.45, 4.42, 27.63], [1.34, 0.11, 26.5], [2.03, 1.55, 37.67], [1.26, 2.98, 35.46], [0.47, 1.55, 34.32], [2.06, 1.54, 33.16], [1.29, 2.98, 30.99], [2.04, 1.57, 28.81], [0.45, 1.53, 27.64], [1.15, 2.97, 26.51]], "largest_force_eV_per_A": 0.039}, "notes_on_the_results": {"warnings": ["The Fermi level has reached r²SCAN's own conduction band, whose carriers hold it back, so the barriers are less sure. The edges are read just behind the relaxed atoms.", "A negative barrier's size isn't reliable, since the edges were corrected after the charge had settled, and the k-mesh misses the band's extremum. It means that there is little or no barrier, and that the other is about the gap.", "The joined cell has rearranged, moving an atom of O in SnO₂ by 1.4 Å, and another search could end elsewhere.", "The crystals have begun to react or mix, and the values include that. These atoms have lost at least half of their shortest bonds to their own crystal, and are bonded to the other: 2 O of SnO₂ (from Sn to V)."]}, "run_times": ["structure search with the learned potential PET-MAD and D3 (74 atoms): 309 s on 16 vCPUs (AMD EPYC).", "r²SCAN+rVV10 potentials and edges of a bulk crystal in our DFT code (6 atoms): 6 s on 16 vCPUs (Intel Xeon).", "HSE06 band edges of a bulk crystal in our DFT code (6 atoms): 5 s on 16 vCPUs (AMD EPYC).", "r²SCAN+rVV10 relaxation of a slab in our DFT code, 5 runs (32 to 74 atoms): 42 to 207 s each on 16 vCPUs (AMD EPYC, Intel Xeon).", "r²SCAN+rVV10 single point of a slab in our DFT code, 5 runs (32 to 74 atoms): 24 to 121 s each on 16 vCPUs (AMD EPYC, Intel Xeon)."]}